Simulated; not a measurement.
{"property": "energy of slip along a plane", "host": "GaP", "host_structure": "wurtzite", "slip": "slip by 1/3[-1 2 -1 0] on (1 0 -1 0)", "series": ["The slip by 1/3[-1 2 -1 0] on (1 0 -1 0) in wurtzite crystals", "Slip in wurtzite GaP"], "definition": "It's the generalised stacking-fault energy: the excess over the perfect crystal, for each unit of area, as the crystal above a plane slips on that below. Its highest value is the unstable fault energy, and isn't a dislocation's Peierls barrier. On the straight path the atoms and the cell relax only along the normal. Its second half mirrors its first. On the free path they also relax sideways, at right angles to the vector. No atom relaxes along the vector, and the plane keeps its smallest cell, so a lower route may exist. Where the plane has unlike gaps between its layers of atoms, the curve is for one of them, which the structure shows.", "method": "r²SCAN, with plane waves and PAW, in a leaning periodic cell of 28 atoms with no vacuum, and one slip plane in its 23 Å. The learned potential PET-MAD mapped 143 shifts, up to 1.3 Å to either side of the straight path. Its lowest route gave the free path's starts. The plane waves faded out smoothly about a cutoff of 360 eV, with Gaussian smearing of 0.05 eV, and energies are taken to zero width. It was relaxed on 7×4×1 k-points, and its energy is on 12×7×1. The DFT code's search for lower electronic states ran on each final structure, and included magnetic ones. HSE06, PBEsol and LDA repeated the highest points as single points on r²SCAN's structures, at 300, 300 and 300 eV. The structures were scaled by 0.997 for PBEsol and 0.989 for LDA, which brings the pure host to that functional's own volume. HSE06 took the coarser mesh, and its energies add r²SCAN's change from that to the finer one. There is no spin–orbit coupling, and no vibration or temperature. Neighbours are listed out to 2.88 Å, or to 1.22 times the nearest one's distance if that is more.", "known_errors": "The energy of slip hasn't been checked against measurements. Cells half as long again moved six curves' tops by 0.3% on average. A search on a wider grid, with about four times the points, found no lower unbroken path for any of 20 curves drawn at random.", "geometry_r2SCAN": {"vector_in_the_printed_cells_ang": [-3.842, 0.0, 0.0], "its_length_ang": 3.842, "gap_between_the_atomic_planes_ang": 2.218}, "straight_path": {"highest_energy_mJ_per_m2": {"r2SCAN": 1536, "HSE06": 1522, "PBEsol": 1373, "LDA": 1433}, "agreement": "The methods agree on the sign. They span 163, or 11% of their mean size.", "its_share_of_the_vector": 0.5, "steepest_slope_r2SCAN_GPa": 13.52, "curve_r2SCAN": {"share_of_the_vector": [0.071, 0.143, 0.214, 0.286, 0.357, 0.429, 0.5], "energy_mJ_per_m2": [50.3, 202, 452, 785, 1150, 1435, 1536], "restoring_stress_GPa": [3.67, 7.34, 10.8, 13.22, 12.65, 7.37, 0.0], "expansion_along_the_normal_ang": [0.01, 0.01, 0.02, 0.05, 0.11, 0.19, 0.24], "gap_on_the_mesh_eV": [1.83, 1.65, 1.36, 1.0, 0.73, 0.66, 0.72], "shortest_distance_across_the_plane_ang": ["P–Ga 2.37", "Ga–P 2.39", "Ga–P 2.44", "Ga–P 2.53", "Ga–P 2.67", "P–Ga 2.89", "P–Ga 3.11"]}, "at_the_highest_point_r2SCAN": {"on_the_coarser_mesh_mJ_per_m2": 1549, "nearest_inequivalent_atoms": [{"element": "Ga", "height_ang": -1.37, "neighbours_ang": "2 P at 2.353, 1 P at 2.379", "bader_charge_e": 0.92}, {"element": "P", "height_ang": -1.15, "neighbours_ang": "1 Ga at 2.379, 2 Ga at 2.414", "bader_charge_e": -0.95}, {"element": "P", "height_ang": 0.93, "neighbours_ang": "1 Ga at 2.379, 2 Ga at 2.414", "bader_charge_e": -0.95}, {"element": "Ga", "height_ang": 1.15, "neighbours_ang": "2 P at 2.353, 1 P at 2.379", "bader_charge_e": 0.92}, {"element": "Ga", "height_ang": 2.16, "neighbours_ang": "1 P at 2.371, 1 P at 2.389, 2 P at 2.414", "bader_charge_e": 0.91}, {"element": "P", "height_ang": 2.25, "neighbours_ang": "2 Ga at 2.353, 2 Ga at 2.369", "bader_charge_e": -0.87}], "cell_ang": [[3.842, 0.0, 0.0], [0.0, 6.338, 0.0], [0.0, 0.0, 23.534]], "atoms_ang": ["Ga 0.000 6.328 0.987", "P 0.000 3.959 0.962", "Ga 1.921 3.159 2.066", "P 1.921 0.790 2.099", "Ga 1.921 6.328 4.328", "P 1.921 3.959 4.283", "Ga 0.000 3.159 5.377", "P 0.000 0.790 5.448", "Ga 0.000 6.328 7.698", "P 0.000 3.959 7.604", "Ga 1.921 3.159 8.701", "P 1.921 0.790 8.921", "Ga 0.000 6.328 11.230", "P 0.000 3.959 11.010", "Ga 1.921 3.159 12.233", "P 1.921 0.790 12.327", "Ga 1.921 6.328 14.555", "P 1.921 3.959 14.484", "Ga 0.000 3.159 15.603", "P 0.000 0.790 15.648", "Ga 0.000 6.328 17.865", "P 0.000 3.959 17.832", "Ga 1.921 3.159 18.945", "P 1.921 0.790 18.970", "Ga 1.921 6.328 21.189", "P 1.921 3.959 21.168", "Ga 0.000 3.159 22.276", "P 0.000 0.790 22.298"]}}, "free_path": {"highest_energy_mJ_per_m2": {"r2SCAN": 1342, "HSE06": 1330, "PBEsol": 1289, "LDA": 1374}, "agreement": "The methods agree on the sign. They span 85, or 6% of their mean size.", "its_share_of_the_vector": 0.5, "curve_r2SCAN": {"share_of_the_vector": [0.071, 0.143, 0.214, 0.286, 0.357, 0.429, 0.5, 0.571, 0.643, 0.714, 0.786, 0.857, 0.929], "energy_mJ_per_m2": [50.3, 202, 451, 781, 1129, 1319, 1342, 1319, 1129, 781, 451, 202, 50.3], "restoring_stress_GPa": [3.67, 7.33, 10.73, 12.97, 11.47, 1.99, 0.0, -1.99, -11.47, -12.97, -10.73, -7.33, -3.67], "expansion_along_the_normal_ang": [0.01, 0.01, 0.03, 0.06, 0.13, 0.47, 0.57, 0.47, 0.13, 0.06, 0.03, 0.01, 0.01], "move_to_the_side_ang": [0.0, 0.0, 0.0, 0.0, 0.0, 0.01, 0.01, 0.01, 0.0, 0.0, 0.0, 0.0, 0.0], "gap_on_the_mesh_eV": [1.83, 1.65, 1.36, 1.01, 0.79, 1.27, 1.38, 1.27, 0.79, 1.01, 1.36, 1.65, 1.83], "shortest_distance_across_the_plane_ang": ["Ga–P 2.37", "Ga–P 2.39", "P–Ga 2.44", "Ga–P 2.54", "P–Ga 2.72", "Ga–P 3.36", "Ga–P 3.63", "Ga–P 3.36", "P–Ga 2.72", "Ga–P 2.54", "P–Ga 2.44", "Ga–P 2.39", "Ga–P 2.37"]}, "at_the_highest_point_r2SCAN": {"on_the_coarser_mesh_mJ_per_m2": 1354, "nearest_inequivalent_atoms": [{"element": "Ga", "height_ang": -2.03, "neighbours_ang": "1 P at 2.272, 2 P at 2.338", "bader_charge_e": 0.88}, {"element": "P", "height_ang": -1.46, "neighbours_ang": "1 Ga at 2.272, 2 Ga at 2.367", "bader_charge_e": -0.86}, {"element": "P", "height_ang": 0.9, "neighbours_ang": "1 Ga at 2.272, 2 Ga at 2.368", "bader_charge_e": -0.86}, {"element": "Ga", "height_ang": 1.46, "neighbours_ang": "1 P at 2.272, 2 P at 2.337", "bader_charge_e": 0.88}, {"element": "Ga", "height_ang": 2.13, "neighbours_ang": "2 P at 2.368, 1 P at 2.388, 1 P at 2.416", "bader_charge_e": 0.91}, {"element": "P", "height_ang": 2.23, "neighbours_ang": "2 Ga at 2.337, 1 Ga at 2.388, 1 Ga at 2.416", "bader_charge_e": -0.9}], "cell_ang": [[3.842, 0.0, 0.0], [0.0, 6.338, 0.0], [0.0, -0.007, 23.866]], "atoms_ang": ["Ga 0.000 6.355 0.796", "P 0.000 3.985 0.780", "Ga 1.921 3.182 1.885", "P 1.921 0.814 1.908", "Ga 1.921 6.364 4.137", "P 1.921 3.990 4.101", "Ga 0.000 3.176 5.192", "P 0.000 0.806 5.260", "Ga 0.000 6.413 7.533", "P 0.000 3.999 7.434", "Ga 1.921 2.910 8.202", "P 1.921 0.709 8.762", "Ga 0.000 6.075 11.692", "P 0.000 3.873 11.130", "Ga 1.921 3.239 12.360", "P 1.921 0.825 12.460", "Ga 1.921 6.339 14.701", "P 1.921 3.968 14.634", "Ga 0.000 3.188 15.756", "P 0.000 0.814 15.793", "Ga 0.000 6.343 18.009", "P 0.000 3.976 17.985", "Ga 1.921 3.180 19.097", "P 1.921 0.810 19.113", "Ga 1.921 6.347 21.332", "P 1.921 3.977 21.319", "Ga 0.000 3.178 22.428", "P 0.000 0.809 22.441"]}}, "perfect_crystal_r2SCAN": {"space_group": "P6_3mc (186)", "unstrained_cell_to_which_the_indices_refer": {"a_ang": 3.842, "b_ang": 3.842, "c_ang": 6.338, "alpha": 90.0, "beta": 90.0, "gamma": 120.0}, "bulk_modulus_at_fixed_shape_and_sites_GPa": 88, "unstrained_gap_eV": 1.74, "atoms": [{"element": "Ga", "neighbours_ang": "3 P at 2.358, 1 P at 2.369", "bader_charge_e": 0.93}, {"element": "P", "neighbours_ang": "3 Ga at 2.358, 1 Ga at 2.369", "bader_charge_e": -0.93}]}, "run_times": ["r²SCAN relaxation of the perfect crystal, in the DFT code (4 atoms): 10 s on 8 vCPUs (AMD EPYC).", "a search of paths of slip on the learned potential PET-MAD (16 atoms): 33 s on 16 vCPUs (AMD EPYC).", "r²SCAN single points of the perfect crystal, in the DFT code (28 atoms): 395 s on 8 vCPUs (Intel Xeon).", "r²SCAN relaxations and single points along a slip, in the DFT code, 20 runs (28 atoms): 46 to 516 s each on 16 vCPUs (AMD EPYC, Intel Xeon).", "HSE06 single points on r²SCAN's structures, in the DFT code (28 atoms): 422 s on 16 vCPUs (Intel Xeon).", "PBEsol search for the perfect crystal's volume, in the DFT code (4 atoms): 21 s on 8 vCPUs (Intel Xeon).", "PBEsol single points on r²SCAN's structures, in the DFT code (28 atoms): 56 s on 16 vCPUs (AMD EPYC).", "LDA search for the perfect crystal's volume, in the DFT code (4 atoms): 18 s on 8 vCPUs (Intel Xeon).", "LDA single points on r²SCAN's structures, in the DFT code (28 atoms): 203 s on 16 vCPUs (Intel Xeon)."]}